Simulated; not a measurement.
{"reaction": "RhH(CO)3 + CH3CH2I → RhH(C2H5)I(CO)3", "what": "Oxidative addition in the gas: the metal inserts into the C–I bond of CH3CH2I.", "about": "One reaction of two uncharged molecules in the gas. The first is a precursor for atomic layer or chemical vapour deposition, a fragment of one or the product of its earlier exchanges, and the other a co-reactant, etchant, by-product or radical that it may meet. Such reactions run where doses overlap, and are only analogues of those on a surface. The reaction was listed by rule, so the same pair may react faster in another way, and its molecules may never have been made. Each is taken as a monomer, though some, such as BH3 and many of Al's, dimerise. Formulas show which atoms are joined, and no multiple bonds.", "method": {"program": "PySCF 2.15.1, in Gaussian basis sets with density fitting. Elements beyond Kr have scalar-relativistic core potentials, and lighter ones no relativity.", "search": "The learned potential OrbMol-v2 searched each molecule's shapes, conformers and spins. It sought the path from random guesses with the bonds half made, and by drawing the free molecules together, and followed each saddle down on both sides. Isomers of one complex are taken to interconvert freely.", "structures": "The lowest few forms of each molecule and the lowest path's saddles were relaxed in ωB97X-D3(BJ), in def2-TZVP with def2-SVP on C and H. So were that path's intermediates, and the reactants' complex and the deepest one where the potential binds them by over 34 kJ/mol, in one whole spin. That functional also gave the harmonic vibrations (by finite differences), the dipoles, the Mayer bond orders and the Hirshfeld charges, whose free atoms are spherical, spin-restricted Hartree–Fock ones.", "energies": "Single points on those structures in def2-TZVPD, with no counterpoise correction. ωB97M-V is the main method, and each molecule has the spin that is lowest in it. Open shells are unrestricted, and so is a singlet saddle, pair's complex or molecule with a partly filled d shell, where ωB97X-D3(BJ) finds that lower. Those states were tested for stability only in that functional, from which the others start. The d⁰ molecules of Cr, Ru and Os were tested too, unless a doubt says otherwise, but are taken as open shells only where all four functionals prefer that by 8 kJ/mol or more, since exact exchange favours it. Other singlet molecules are restricted and untested. r²SCAN has no exact exchange, and usually puts barriers too low. Spin–orbit coupling is left out, but for the levels of free O, OH and halogen atoms, which are from separate first-order PBE0 runs in our DFT code.", "CCSD(T)": "On restricted Hartree–Fock orbitals with a frozen core, in def2-TZVPP, plus MP2's change on going to def2-QZVPP. It isn't extrapolated to a complete basis. Transition metals' outer s and p shells, and the d shells of Ga to Br and In to I, are correlated in these valence bases with no counterpoise correction, which overbinds their saddles and complexes (by up to 26 kJ/mol, or 39%, in a few tests in MP2).", "thermal_terms": "Ideal gases at 1 bar, of rigid rotors with unscaled harmonic vibrations, each in one conformer. The entropy of modes under about 100 cm⁻¹ is damped by Grimme's formula. All the methods share these terms.", "rates": "Transition-state theory from the free reactants over each saddle, with Eckart's tunnelling. That is in series with their meeting, as hard spheres 5 Å across, and with the products' parting, by detailed balance with such a meeting (or for a single product, with its falling apart at kT/h). They're forward rates, in the limit of high pressure, with any complex in a steady state. An error of 10 kJ/mol changes one eightfold at 300 °C. The shared entropies' error can be tenfold too, and isn't in the spread."}, "known_errors": ["Against measurements on small molecules, ωB97M-V missed three of our five marks. Its reaction enthalpies are off by 7 kJ/mol on average (8%) in 27 cases with no transition metal, which passed, and by 20 (24%) in 14 with one, which missed. Its 16 rates of abstraction are off threefold on average, which passed. Its 12 other rates are off twentyfold, and their changes between like cases by 106%, which missed. The worst are its only two of transition metals: Ti(NMe2)4 with NH3 is ten million times too slow, for no known reason, and Fe(CO)4 with H2, which changes spin, 20,000 times too fast. Its 20 activation energies are off by 7 kJ/mol (42%), which missed. In that order CCSD(T), which lacks that Ti case, is off by 6%, 16%, elevenfold, eightfold and 21%. Four more cases have no calculated rate. Nearly all the rates are of silanes and germanes, and none is of Mo, W, Ru, Rh or Ir, nor of an exchange between centres, a silylation, an addition to an oxo or a transfer of O.", "In 47 random cases with a rate, most of them small, a separate search from other random starts gave one over ten times higher in 1 (2%), by 300,000 times, and over ten times lower in 2.", "DFT refines only the potential's lowest saddle for a stage, unless that fails. "], "molecules": {"RhH(CO)3": {"spin": "singlet", "charges_e": ["Rh +0.07"], "dipole_D": 0.82, "symmetry_number": 2}, "CH3CH2I": {"spin": "singlet", "reacting_bonds": ["C–I 2.13 Å, order 1.03"], "charges_e": ["C -0.08"], "dipole_D": 1.91, "symmetry_number": 1}, "RhH(C2H5)I(CO)3": {"spin": "singlet", "reacting_bonds": ["Rh–C 2.13 Å, order 0.80", "Rh–I 2.70 Å, order 0.89"], "charges_e": ["Rh +0.27"], "dipole_D": 4.23, "symmetry_number": 1}}, "the_parted_bond_in_the_product": "C–I 3.43 Å, order 0.00", "reaction_enthalpy_at_298_K_kJ_mol": {"ωB97M-V": -61.2, "PW6B95-D3(BJ)": -49.4, "PBE0-D3(BJ)": -57.5, "r²SCAN-D4": -67.7, "CCSD(T)": -68.6, "range": "19.2 kJ/mol, 32% of their mean size", "signs": "agree"}, "of_which_zero_point_kJ_mol": 8.4, "reaction_entropy_at_298_K_J_mol_K": -182.1, "ωB97M-V_reaction_free_energy_at_1_bar_kJ_mol": {"100 °C": 7.6, "200 °C": 27.0, "300 °C": 46.4, "400 °C": 65.8}, "paths": [{"whole_spin": "singlet", "tries": 128, "path": "The lowest found. A lower one may exist.", "stages": [{"saddle_between": "the reactants' complex and the product, by descents in DFT", "imaginary_mode_cm-1": "476i", "enthalpy_over_the_free_reactants_at_298_K_kJ_mol": {"ωB97M-V": 117.9, "PW6B95-D3(BJ)": 111.0, "PBE0-D3(BJ)": 107.6, "r²SCAN-D4": 89.8, "CCSD(T)": 104.1, "range": "28.1 kJ/mol, 26% of their mean size", "signs": "agree"}, "of_which_zero_point_kJ_mol": 1.6, "entropy_at_298_K_J_mol_K": -173.0, "parting": ["C–I 2.57 Å, order 0.60"], "forming": ["Rh–C 2.64 Å, order 0.32", "Rh–I 2.73 Å, order 0.57"], "charge_on_the_first_reactants_atoms_e": 0.02, "structure_Å": "Rh 0.00 0.00 0.00; C 0.44 -1.57 -1.11; O 0.78 -2.48 -1.69; C -1.86 -0.49 0.49; O -2.93 -0.75 0.76; C 0.74 0.06 1.77; O 1.25 0.01 2.79; H 1.46 0.44 -0.41; C -1.56 2.71 1.10; H -1.51 1.99 1.93; H -2.51 2.58 0.57; H -1.57 3.74 1.52; C -0.38 2.61 0.17; H 0.59 2.46 0.65; H -0.31 3.44 -0.53; I -1.01 1.49 -2.06"}], "lowest_complexes_found": [{"what": "the reactants' complex", "enthalpy_over_the_free_reactants_at_298_K_kJ_mol": {"ωB97M-V": -27.4, "PW6B95-D3(BJ)": -24.9, "PBE0-D3(BJ)": -35.7, "r²SCAN-D4": -41.8, "range": "16.9 kJ/mol, 52% of their mean size", "signs": "agree"}, "entropy_at_298_K_J_mol_K": -158.4, "parting": ["C–I 2.13 Å, order 1.01"], "forming": ["Rh–C 3.72 Å, order 0.00", "Rh–I 2.75 Å, order 0.47"], "charge_on_the_first_reactants_atoms_e": -0.16}]}], "rates": {"°C": [100, 200, 300, 400], "log10_rate_constant_cm3_per_molecule_and_s": {"ωB97M-V": [-32.0, -28.5, -26.2, -24.5], "PW6B95-D3(BJ)": [-31.1, -27.7, -25.5, -24.0], "PBE0-D3(BJ)": [-30.6, -27.3, -25.2, -23.7], "r²SCAN-D4": [-28.1, -25.4, -23.6, -22.3], "CCSD(T)": [-30.1, -27.0, -24.9, -23.4], "range": [3.9, 3.1, 2.6, 2.2]}, "ωB97M-V_log10_chance_per_collision": [-22.4, -18.9, -16.6, -15.0], "ωB97M-V_limited_at_300_°C_by": "a saddle", "ωB97M-V_tunnelling_factor_at_the_highest_saddle": [1.2, 1.1, 1.1, 1.0]}, "doubts": ["A single product has to lose its energy in collisions, so at a reactor's low pressure the rate can be far lower, or the product may fall apart in another way.", "Only side-on paths were sought, and none by attack on the carbon's back or by radicals."], "run_times": ["search over shapes, conformers and spins, with the learned potential OrbMol-v2, 3 runs (8 to 16 atoms): 19 to 89 s each on 4 vCPUs (AMD EPYC).", "ωB97X-D3(BJ) relaxations and vibrations, and single points in four functionals, in PySCF (8 atoms): 1,799 s on 16 vCPUs (Intel Xeon).", "ωB97X-D3(BJ) relaxations and vibrations, and single points in four functionals, in PySCF (8 atoms): 100 s on 4 vCPUs (AMD EPYC).", "ωB97X-D3(BJ) relaxations and vibrations, and single points in four functionals, in PySCF (16 atoms): 2,861 s on 8 vCPUs (AMD EPYC).", "search for a reaction's path, with the learned potential OrbMol-v2, 2 runs (16 atoms): 343 to 363 s each on 16 vCPUs (AMD EPYC).", "ωB97X-D3(BJ) saddle search and vibrations, and single points in four functionals, in PySCF (16 atoms): 3,042 s on 8 vCPUs (AMD EPYC).", "ωB97X-D3(BJ) relaxation of a complex, its vibrations, and single points in four functionals, in PySCF (16 atoms): 1,452 s on 8 vCPUs (AMD EPYC).", "CCSD(T) in a triple-zeta basis, and MP2 in that and a quadruple-zeta one, in PySCF, 2 runs (16 atoms): 5,850 to 9,045 s each on 32 vCPUs (AMD EPYC).", "CCSD(T) in a triple-zeta basis, and MP2 in that and a quadruple-zeta one, in PySCF (8 atoms): 935 s on 16 vCPUs (AMD EPYC).", "CCSD(T) in a triple-zeta basis, and MP2 in that and a quadruple-zeta one, in PySCF (8 atoms): 102 s on 8 vCPUs (AMD EPYC)."]}